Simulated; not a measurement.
{"material": "Cmcm Sr₂Ta₂O₇(010) on C2/m As₂Te₃(001)", "family": "junctions of semiconductors and insulators", "design": {"substrate": "As2Te3", "film": "Sr2Ta2O7", "fit": 1}, "method": "One abrupt interface between two stoichiometric slabs in vacuum, at 0 K, with the film strained to the substrate. Indices are on the axes of each space group's standard setting. Each crystal was relaxed beforehand in r²SCAN+rVV10 in VASP. The learned potential PET-MAD ranked its faces and endings, and with D3 chose the arrangement, and but for magnetic metals and some other magnets set the film's thinning and inner displacements and each slab's far face, which DFT holds as they are. r²SCAN+rVV10 in our DFT code (PAW, 480 eV, dipole correction) relaxed up to 6 Å on each side of the interface, and the same atoms of each slab alone, for up to three pairs of endings. The values are those of the pair with the highest work of separation less the cost of its two cuts, which is the potential's less what the bare slabs gain in DFT. Band edges are those of the unstrained bulk crystals in HSE06, plus any spin–orbit shift from r²SCAN in VASP, lined up by the atoms' potentials in each slab's middle, and followed to the interface along any field there.", "check_against_measurements": {"summary": "The valence offsets were compared with published measurements on 103 pairs, whatever face was measured, and the conduction offsets on 40, many of them derived from measured gaps. They were 0.91 and 0.93 eV off (root mean square). Half of the valence offsets were within 0.38 eV, but 19 missed by over 1 eV, and the worst by 3.9 eV. Sorted afterwards, those with a face that is said to be made neutral by a partly filled plane, or with a warning of a field, did no better than predicting no change, and those with a gap of over 6 eV were about 1.2 eV off. The work and the dipole are unchecked. About a fifth of the library was added after this comparison: most of its magnets, ordered alloys and semimetals, every crystal of over 24 atoms, and those with Pr, Nd or a noble gas.", "properties": {"valence offset": {"bar": "missed, with a mean error in a change of 0.92 eV, against a bar of 0.35 and 1.76 for predicting no change", "least_change_taken_as_resolved": "0.95 eV"}, "conduction offset": {"bar": "missed, with a mean error in a change of 0.70 eV, against a bar of 0.35 and 1.42 for predicting no change", "least_change_taken_as_resolved": "0.95 eV"}}}, "known_limit": "Our DFT code often warns that a k-mesh, which is shifted off Γ, lacks the crystal's symmetry. For 107 bulk crystals with that warning, the HSE06 gaps were within 0.1 eV of VASP's. Its effect on the slabs is untested.", "warnings": ["Spin–orbit coupling may close or invert As₂Te₃'s gap, which these edges don't allow for, so they may be out by a few tenths of an eV.", "Nothing tests how far the two crystals would react in time, or whether this interface could be grown. Other faces, endings or oxygen contents can give very different values."], "caution": "Some of these results are doubtful; see the notes after them.", "substrate": {"formula": "As2Te3", "space_group": "C2/m", "lattice_lengths_A": [14.653, 4.022, 10.022], "face": "(001)", "cells_in_the_ending": 1, "outer_planes_before_relaxing": "As, Te at 1.0 Å, Te at 1.5 Å, As at 3.0 Å", "on_the_relaxed_bare_face": "each element's outermost atom lies at a depth of 0.0 Å for As and 0.8 Å for Te", "hse06_gap_eV": 0.67, "r2scan_rvv10_gap_without_spin_orbit_coupling_eV": 0.57, "spin_orbit_coupling_included": true, "bare_ionisation_energy_eV": 4.89, "bare_electron_affinity_eV": 4.22}, "film": {"formula": "Sr2Ta2O7", "space_group": "Cmcm", "lattice_lengths_A": [3.955, 27.185, 5.689], "face": "(010)", "cells_in_the_ending": 1, "outer_planes_before_relaxing": "SrO₂, TaO at 1.6 Å", "on_the_relaxed_bare_face": "each element's outermost atom lies at a depth of 0.0 Å for Sr, 0.1 Å for O and 1.3 Å for Ta", "note": "The lattice lengths are the unstrained crystal's, and the bare levels the strained film's.", "hse06_gap_eV": 4.36, "r2scan_rvv10_gap_without_spin_orbit_coupling_eV": 3.43, "spin_orbit_coupling_included": true, "bare_ionisation_energy_eV": 7.28, "bare_electron_affinity_eV": 2.92}, "fit": "4 cells of Sr₂Ta₂O₇(010) on 3 of As₂Te₃(001), with [100] along [1-10], in 88.4 Å² and 266 atoms; the film is strained by +3.3% and −4.9% in the plane and +1.0% along its normal", "values": {"valence_offset_eV": -2.04, "conduction_offset_eV": 1.65, "work_of_separation_J_per_m2": 0.34, "shortest_distance_across_A": 2.79, "interface_dipole_eV": 0.35, "alignment": "straddling (type I), with the lower conduction edge in As₂Te₃ and the higher valence edge in As₂Te₃"}, "standard_errors": {}, "definitions": {"valence_offset_eV": "The film's valence edge less the substrate's.", "conduction_offset_eV": "The film's conduction edge less the substrate's.", "work_of_separation_J_per_m2": "The energy to part the interface into two relaxed slabs, with the film still strained.", "shortest_distance_across_A": "The shortest distance between an atom of the substrate and one of the film.", "interface_dipole_eV": "How far joining raises the film's levels against the substrate's, from where a common vacuum level puts them."}, "search": ["the learned potential PET-MAD, with D3's dispersion, relaxed 32 placings, and has a work of separation of 0.40 J/m² for this one", "As₂Te₃ ends, before relaxing and in one cell of its face, in As, Te at 1.0 Å, Te at 1.5 Å, As at 3.0 Å", "Sr₂Ta₂O₇ ends, before relaxing and in one cell of its face, in SrO₂, TaO at 1.6 Å"], "other_endings": [], "bonding": "shortest distance across 2.79 Å (O–As, the film's atom first); contacts within 1.17 times their covalent radii and 0.7 Å of both atoms' shortest: Sr–As 1.1 per nm² at 3.54 Å, Sr–Te 4.5 per nm² at 3.58–3.86 Å", "structure": {"cell_A": [[2.011, 7.327, 0.0], [-12.065, 0.0, 0.0], [0.0, 0.0, 69.12]], "symbols": "As Te Te As Te Te As Te Te As As Te Te As Te Te As Te Te As As Te Te As Te Te As Te Te As As Te Te As Te Te As Te Te As As Te Te As Te Te As Te Te As As Te Te As Te Te As Te Te As As Te Te As Te Te As Te Te As As Te Te As Te Te As Te Te As As Te Te As Te Te As Te Te As Sr O O Ta O O O Ta Sr O O O O Sr Ta O O O Ta O O Sr Sr O O Ta O O O Ta Sr O O O O Sr Ta O O O Ta O O Sr Sr O O Ta O O O Ta Sr O O O O Sr Ta O O O Ta O O Sr Sr O O Ta O O O Ta Sr O O O O Sr Ta O O O Ta O O Sr Sr O O Ta O O O Ta Sr O O O O Sr Ta O O O Ta O O Sr Sr O O Ta O O O Ta Sr O O O O Sr Ta O O O Ta O O Sr Sr O O Ta O O O Ta Sr O O O O Sr Ta O O O Ta O O Sr Sr O O Ta O O O Ta Sr O O O O Sr Ta O O O Ta O O Sr", "substrate_atoms": 90, "positions_from_the_learned_potential_A": [[-6.02, 6.98, 6.56], [-8.04, 2.1, 7.41], [-8.03, 5.91, 8.0], [-6.04, 1.3, 9.38], [-6.03, 3.81, 10.47], [-8.04, 0.3, 11.13], [-8.04, 2.82, 12.22], [-8.04, 5.44, 13.68], [-6.03, 1.92, 14.16], [-6.03, 4.35, 15.18], [-8.04, 0.54, 16.44], [-8.04, 2.98, 17.46], [-8.04, 6.78, 17.93], [-6.03, 2.07, 19.39], [-6.03, 4.61, 20.48], [-8.04, 1.1, 21.13], [-8.04, 3.63, 22.21], [-8.04, 6.25, 23.67], [-6.03, 2.73, 24.15], [-6.03, 5.16, 25.17], [-8.04, 1.35, 26.43], [-8.04, 3.79, 27.45], [-6.03, 0.26, 27.92], [-6.03, 2.88, 29.38], [-6.03, 5.41, 30.51], [-8.04, 1.9, 31.15], [-8.04, 4.38, 32.23], [-8.14, 7.11, 33.75], [-6.01, 3.66, 34.32], [-5.98, 6.13, 35.12], [-2.0, 6.98, 6.56], [-4.02, 2.1, 7.41], [-4.01, 5.91, 8.0], [-2.01, 1.3, 9.38], [-2.01, 3.81, 10.47], [-4.02, 0.3, 11.13], [-4.02, 2.82, 12.22], [-4.02, 5.44, 13.68], [-2.01, 1.92, 14.16], [-2.01, 4.35, 15.18], [-4.02, 0.54, 16.44], [-4.02, 2.98, 17.46], [-4.02, 6.78, 17.93], [-2.01, 2.07, 19.39], [-2.01, 4.61, 20.48], [-4.02, 1.1, 21.13], [-4.02, 3.63, 22.21], [-4.02, 6.25, 23.67], [-2.01, 2.73, 24.15], [-2.01, 5.16, 25.17], [-4.02, 1.35, 26.43], [-4.02, 3.79, 27.45], [-2.01, 0.26, 27.92], [-2.01, 2.88, 29.38], [-2.03, 5.41, 30.5], [-4.0, 1.91, 31.15], [-4.02, 4.42, 32.27], [-4.0, 7.17, 33.57], [-2.01, 3.64, 34.26], [-2.04, 6.12, 35.08], [-10.04, 6.98, 6.56], [0.0, 2.1, 7.41], [0.01, 5.91, 8.0], [-10.06, 1.3, 9.38], [-10.05, 3.81, 10.47], [-0.0, 0.3, 11.13], [-0.0, 2.82, 12.22], [-0.0, 5.44, 13.68], [-10.05, 1.92, 14.16], [-10.05, 4.35, 15.18], [-0.0, 0.54, 16.44], [-0.0, 2.98, 17.46], [0.0, 6.78, 17.93], [-10.05, 2.07, 19.39], [-10.05, 4.61, 20.48], [-0.0, 1.1, 21.13], [-0.0, 3.63, 22.21], [-0.0, 6.25, 23.67], [-10.05, 2.73, 24.15], [-10.05, 5.16, 25.17], [-0.0, 1.35, 26.43], [-0.0, 3.79, 27.45], [-10.05, 0.26, 27.92], [-10.05, 2.88, 29.38], [-10.04, 5.4, 30.53], [-0.02, 1.91, 31.12], [-0.01, 4.41, 32.22], [0.04, 7.12, 33.72], [-10.07, 3.48, 34.11], [-10.09, 5.87, 35.1], [-7.14, 2.37, 61.96], [-9.04, 0.99, 62.54], [0.26, 1.91, 62.56], [-10.43, 1.46, 61.45], [-9.95, 3.3, 60.99], [-9.06, 1.02, 59.71], [0.22, 1.93, 59.73], [-7.68, 0.55, 58.49], [-9.94, 3.29, 58.39], [-7.19, 2.39, 58.2], [-9.07, 1.02, 56.97], [0.23, 1.93, 56.96], [-8.95, 6.97, 55.73], [-6.18, 6.05, 55.56], [-10.45, 1.47, 55.43], [-9.04, 1.01, 54.23], [-6.33, 0.09, 54.23], [-6.18, 6.05, 52.96], [-7.68, 0.55, 52.6], [-8.96, 0.98, 51.3], [-6.4, 0.13, 51.31], [-8.94, 6.96, 51.07], [-7.68, 0.55, 49.13], [-8.67, 2.87, 48.9], [0.84, 3.73, 48.9], [-9.95, 3.3, 47.6], [-10.45, 1.47, 47.24], [-7.58, 6.5, 45.98], [-0.25, 0.1, 45.98], [-7.18, 2.39, 44.78], [-10.45, 1.47, 44.64], [-7.69, 0.56, 44.48], [-8.57, 2.85, 43.24], [0.73, 3.76, 43.24], [-10.46, 1.47, 41.98], [-7.67, 0.54, 41.82], [-9.93, 3.3, 41.71], [-8.53, 2.9, 40.51], [-5.83, 1.9, 40.52], [-7.67, 0.53, 39.23], [-7.16, 2.36, 38.79], [-7.52, 6.45, 37.6], [-4.77, 5.62, 37.62], [-10.36, 1.49, 36.98], [-1.61, 0.53, 61.96], [-1.5, 6.49, 62.54], [-6.27, 0.08, 62.56], [-2.88, 6.95, 61.45], [-4.42, 1.47, 60.99], [-1.52, 6.51, 59.71], [-6.32, 0.1, 59.73], [-0.14, 6.05, 58.49], [-4.41, 1.46, 58.39], [-1.66, 0.56, 58.2], [-1.53, 6.51, 56.97], [-6.3, 0.1, 56.96], [-3.42, 5.13, 55.73], [-0.65, 4.22, 55.56], [-2.91, 6.96, 55.43], [-1.5, 6.51, 54.23], [1.22, 5.59, 54.23], [-0.65, 4.22, 52.96], [-0.14, 6.05, 52.6], [-1.42, 6.47, 51.3], [1.14, 5.62, 51.31], [-3.41, 5.13, 51.07], [-0.14, 6.05, 49.13], [-3.14, 1.04, 48.9], [-5.7, 1.89, 48.9], [-4.42, 1.47, 47.6], [-2.91, 6.96, 47.24], [-2.05, 4.67, 45.98], [-4.77, 5.59, 45.98], [-1.65, 0.55, 44.78], [-2.91, 6.96, 44.64], [-0.15, 6.05, 44.48], [-3.04, 1.02, 43.24], [-5.8, 1.93, 43.24], [-2.97, 6.99, 42.05], [-0.12, 6.04, 41.81], [-4.41, 1.46, 41.71], [-3.09, 0.86, 40.48], [-0.3, 0.03, 40.53], [-0.06, 6.03, 39.09], [-1.6, 0.58, 38.78], [-2.04, 4.62, 37.7], [0.71, 3.7, 37.62], [-2.83, 6.93, 38.51], [-6.14, 6.03, 61.96], [-8.03, 4.66, 62.54], [1.27, 5.57, 62.56], [-9.42, 5.12, 61.45], [-8.94, 6.96, 60.99], [-8.06, 4.68, 59.71], [1.22, 5.59, 59.73], [-6.67, 4.22, 58.49], [-8.93, 6.96, 58.39], [-6.18, 6.05, 58.2], [-8.07, 4.68, 56.97], [1.24, 5.59, 56.96], [-9.95, 3.3, 55.73], [-7.18, 2.38, 55.56], [-9.44, 5.13, 55.43], [-8.04, 4.68, 54.23], [-5.32, 3.76, 54.23], [-7.19, 2.38, 52.96], [-6.68, 4.21, 52.6], [-7.96, 4.64, 51.3], [-5.4, 3.79, 51.31], [-9.95, 3.3, 51.07], [-6.68, 4.22, 49.13], [-7.66, 6.54, 48.9], [-0.17, 0.06, 48.9], [-8.94, 6.96, 47.6], [-9.45, 5.13, 47.24], [-8.59, 2.84, 45.98], [0.76, 3.76, 45.98], [-6.18, 6.05, 44.78], [-9.44, 5.13, 44.64], [-6.69, 4.22, 44.48], [-7.56, 6.51, 43.24], [-0.27, 0.1, 43.24], [-9.45, 5.14, 42.04], [-6.65, 4.2, 41.81], [-8.93, 6.96, 41.71], [-7.58, 6.43, 40.48], [-4.78, 5.63, 40.49], [-6.68, 4.22, 39.2], [-6.16, 6.04, 38.77], [-8.52, 2.84, 37.65], [-5.79, 1.86, 37.68], [-9.45, 5.12, 38.47], [-0.61, 4.2, 61.96], [-2.5, 2.83, 62.54], [-5.26, 3.74, 62.56], [-3.89, 3.29, 61.45], [-3.41, 5.13, 60.99], [-2.53, 2.85, 59.71], [-5.31, 3.76, 59.73], [-1.14, 2.38, 58.49], [-3.4, 5.13, 58.39], [-0.65, 4.22, 58.2], [-2.54, 2.85, 56.97], [-5.3, 3.76, 56.96], [-4.42, 1.47, 55.73], [-1.65, 0.55, 55.56], [-3.91, 3.3, 55.43], [-2.51, 2.84, 54.23], [0.21, 1.92, 54.23], [-1.66, 0.55, 52.96], [-1.15, 2.38, 52.6], [-2.43, 2.81, 51.3], [0.13, 1.96, 51.31], [-4.42, 1.47, 51.07], [-1.15, 2.38, 49.13], [-2.13, 4.71, 48.9], [-4.69, 5.56, 48.9], [-3.41, 5.13, 47.6], [-3.92, 3.3, 47.24], [-3.06, 1.01, 45.98], [-5.78, 1.93, 45.98], [-0.65, 4.22, 44.78], [-3.91, 3.3, 44.64], [-1.16, 2.39, 44.48], [-2.03, 4.68, 43.24], [-4.8, 5.59, 43.24], [-3.87, 3.29, 41.96], [-1.13, 2.36, 41.85], [-3.4, 5.14, 41.71], [-1.98, 4.84, 40.5], [0.76, 3.84, 40.5], [-1.2, 2.4, 39.35], [-0.63, 4.17, 38.79], [-2.96, 0.99, 37.62], [-0.17, 0.22, 37.7], [-3.92, 3.24, 37.14]], "relaxed_positions_A": [[-6.02, 6.98, 6.56], [-8.04, 2.1, 7.41], [-8.03, 5.91, 8.0], [-6.04, 1.3, 9.38], [-6.03, 3.81, 10.47], [-8.04, 0.3, 11.13], [-8.04, 2.82, 12.22], [-8.04, 5.44, 13.68], [-6.03, 1.92, 14.16], [-6.03, 4.35, 15.18], [-8.04, 0.54, 16.44], [-8.04, 2.98, 17.46], [-8.04, 6.78, 17.93], [-6.03, 2.07, 19.39], [-6.03, 4.61, 20.48], [-8.04, 1.1, 21.13], [-8.04, 3.63, 22.21], [-8.04, 6.25, 23.67], [-6.03, 2.73, 24.15], [-6.03, 5.16, 25.17], [-8.04, 1.35, 26.43], [-8.04, 3.79, 27.45], [-6.03, 0.26, 27.92], [-6.03, 2.88, 29.38], [-6.02, 5.39, 30.53], [-8.03, 1.86, 31.1], [-8.03, 4.33, 32.22], [-8.12, 7.03, 33.62], [-6.01, 3.61, 34.3], [-5.99, 6.1, 35.1], [-2.0, 6.98, 6.56], [-4.02, 2.1, 7.41], [-4.01, 5.91, 8.0], [-2.01, 1.3, 9.38], [-2.01, 3.81, 10.47], [-4.02, 0.3, 11.13], [-4.02, 2.82, 12.22], [-4.02, 5.44, 13.68], [-2.01, 1.92, 14.16], [-2.01, 4.35, 15.18], [-4.02, 0.54, 16.44], [-4.02, 2.98, 17.46], [-4.02, 6.78, 17.93], [-2.01, 2.07, 19.39], [-2.01, 4.61, 20.48], [-4.02, 1.1, 21.13], [-4.02, 3.63, 22.21], [-4.02, 6.25, 23.67], [-2.01, 2.73, 24.15], [-2.01, 5.16, 25.17], [-4.02, 1.35, 26.43], [-4.02, 3.79, 27.45], [-2.01, 0.26, 27.92], [-2.01, 2.88, 29.38], [-2.02, 5.39, 30.53], [-4.0, 1.88, 31.11], [-4.01, 4.36, 32.3], [-3.99, 7.07, 33.51], [-2.01, 3.56, 34.24], [-2.01, 6.05, 35.06], [-10.04, 6.98, 6.56], [0.0, 2.1, 7.41], [0.01, 5.91, 8.0], [-10.06, 1.3, 9.38], [-10.05, 3.81, 10.47], [-0.0, 0.3, 11.13], [0.0, 2.82, 12.22], [0.0, 5.44, 13.68], [-10.05, 1.92, 14.16], [-10.05, 4.35, 15.18], [0.0, 0.54, 16.44], [0.0, 2.98, 17.46], [0.0, 6.78, 17.93], [-10.05, 2.07, 19.39], [-10.05, 4.61, 20.48], [0.0, 1.1, 21.13], [0.0, 3.63, 22.21], [0.0, 6.25, 23.67], [-10.05, 2.73, 24.15], [-10.05, 5.16, 25.17], [0.0, 1.35, 26.43], [0.0, 3.79, 27.45], [-10.05, 0.26, 27.92], [-10.05, 2.88, 29.38], [-10.05, 5.38, 30.54], [-0.01, 1.87, 31.08], [-0.0, 4.35, 32.21], [0.04, 7.02, 33.62], [-10.05, 3.43, 34.08], [-10.06, 5.85, 35.06], [-7.14, 2.36, 61.91], [-9.03, 0.99, 62.49], [0.27, 1.9, 62.52], [-10.42, 1.45, 61.4], [-9.94, 3.29, 60.94], [-9.06, 1.01, 59.66], [0.22, 1.92, 59.68], [-7.68, 0.54, 58.44], [-9.93, 3.29, 58.35], [-7.18, 2.38, 58.16], [-9.07, 1.01, 56.92], [0.23, 1.92, 56.92], [-8.94, 6.96, 55.69], [-6.17, 6.04, 55.52], [-10.45, 1.46, 55.39], [-9.04, 1.0, 54.19], [-6.32, 0.08, 54.19], [-6.18, 6.04, 52.92], [-7.68, 0.54, 52.56], [-8.96, 0.97, 51.26], [-6.4, 0.12, 51.26], [-8.94, 6.95, 51.03], [-7.68, 0.54, 49.08], [-8.66, 2.86, 48.85], [0.84, 3.72, 48.86], [-9.94, 3.29, 47.56], [-10.45, 1.46, 47.2], [-7.58, 6.5, 45.93], [-0.24, 0.09, 45.93], [-7.18, 2.38, 44.73], [-10.44, 1.46, 44.6], [-7.69, 0.55, 44.43], [-8.57, 2.84, 43.2], [0.74, 3.75, 43.2], [-10.41, 1.45, 41.93], [-7.68, 0.53, 41.78], [-9.93, 3.29, 41.68], [-8.53, 2.95, 40.45], [-5.84, 1.82, 40.47], [-7.79, 0.55, 39.19], [-7.17, 2.36, 38.76], [-7.53, 6.36, 37.54], [-4.76, 5.67, 37.56], [-10.31, 1.46, 37.05], [-1.61, 0.53, 61.91], [-1.49, 6.48, 62.49], [-6.27, 0.07, 62.52], [-2.88, 6.95, 61.4], [-4.41, 1.46, 60.94], [-1.52, 6.5, 59.66], [-6.32, 0.09, 59.68], [-0.13, 6.04, 58.44], [-4.4, 1.45, 58.35], [-1.65, 0.55, 58.16], [-1.53, 6.5, 56.92], [-6.3, 0.09, 56.92], [-3.41, 5.13, 55.69], [-0.64, 4.21, 55.52], [-2.9, 6.96, 55.39], [-1.5, 6.5, 54.19], [1.22, 5.58, 54.19], [-0.65, 4.21, 52.92], [-0.14, 6.04, 52.56], [-1.42, 6.46, 51.26], [1.14, 5.61, 51.26], [-3.41, 5.12, 51.03], [-0.14, 6.04, 49.08], [-3.13, 1.03, 48.85], [-5.69, 1.89, 48.86], [-4.41, 1.46, 47.56], [-2.91, 6.96, 47.2], [-2.05, 4.66, 45.93], [-4.77, 5.58, 45.93], [-1.65, 0.55, 44.73], [-2.9, 6.96, 44.6], [-0.15, 6.04, 44.43], [-3.04, 1.01, 43.2], [-5.8, 1.92, 43.2], [-2.94, 6.97, 42.05], [-0.11, 6.03, 41.77], [-4.41, 1.44, 41.68], [-3.1, 0.84, 40.44], [-0.29, 0.06, 40.49], [-0.01, 6.0, 39.08], [-1.6, 0.57, 38.75], [-2.01, 4.65, 37.64], [0.72, 3.68, 37.6], [-2.84, 6.92, 38.51], [-6.13, 6.02, 61.91], [-8.03, 4.65, 62.49], [1.27, 5.57, 62.52], [-9.42, 5.11, 61.4], [-8.94, 6.95, 60.94], [-8.05, 4.67, 59.66], [1.23, 5.58, 59.68], [-6.67, 4.21, 58.44], [-8.93, 6.95, 58.35], [-6.18, 6.04, 58.16], [-8.06, 4.67, 56.92], [1.24, 5.58, 56.92], [-9.95, 3.29, 55.69], [-7.18, 2.38, 55.52], [-9.44, 5.12, 55.39], [-8.04, 4.67, 54.19], [-5.32, 3.75, 54.19], [-7.18, 2.38, 52.92], [-6.68, 4.21, 52.56], [-7.95, 4.63, 51.26], [-5.39, 3.78, 51.26], [-9.94, 3.29, 51.03], [-6.67, 4.21, 49.08], [-7.66, 6.53, 48.85], [-0.16, 0.05, 48.86], [-8.94, 6.96, 47.56], [-9.44, 5.12, 47.2], [-8.58, 2.83, 45.93], [0.76, 3.75, 45.93], [-6.17, 6.04, 44.73], [-9.44, 5.12, 44.6], [-6.68, 4.21, 44.43], [-7.56, 6.5, 43.2], [-0.27, 0.09, 43.2], [-9.48, 5.14, 42.01], [-6.65, 4.2, 41.77], [-8.93, 6.95, 41.67], [-7.61, 6.36, 40.42], [-4.75, 5.69, 40.44], [-6.55, 4.17, 39.18], [-6.16, 6.02, 38.73], [-8.49, 2.91, 37.61], [-5.82, 1.8, 37.64], [-9.47, 5.12, 38.47], [-0.6, 4.19, 61.91], [-2.5, 2.82, 62.49], [-5.26, 3.73, 62.52], [-3.89, 3.28, 61.4], [-3.41, 5.12, 60.94], [-2.52, 2.84, 59.66], [-5.31, 3.75, 59.68], [-1.14, 2.38, 58.44], [-3.4, 5.12, 58.35], [-0.65, 4.21, 58.16], [-2.53, 2.84, 56.92], [-5.3, 3.75, 56.92], [-4.42, 1.46, 55.69], [-1.65, 0.54, 55.52], [-3.91, 3.29, 55.39], [-2.51, 2.84, 54.19], [0.21, 1.92, 54.19], [-1.65, 0.54, 52.92], [-1.15, 2.37, 52.56], [-2.42, 2.8, 51.26], [0.13, 1.95, 51.26], [-4.41, 1.46, 51.03], [-1.14, 2.38, 49.08], [-2.13, 4.7, 48.85], [-4.69, 5.55, 48.86], [-3.41, 5.12, 47.56], [-3.91, 3.29, 47.2], [-3.05, 1.0, 45.93], [-5.77, 1.92, 45.93], [-0.64, 4.21, 44.73], [-3.91, 3.29, 44.6], [-1.15, 2.38, 44.43], [-2.03, 4.67, 43.2], [-4.79, 5.58, 43.2], [-3.89, 3.29, 41.89], [-1.13, 2.36, 41.8], [-3.39, 5.14, 41.67], [-1.99, 4.84, 40.45], [0.74, 3.79, 40.46], [-1.26, 2.41, 39.3], [-0.63, 4.17, 38.75], [-2.98, 0.94, 37.58], [-0.17, 0.22, 37.66], [-3.93, 3.24, 37.28]], "largest_force_eV_per_A": 0.04}, "notes_on_the_results": {"warnings": ["The joined cell has rearranged, moving an atom of Sr in Sr₂Ta₂O₇ by 1.2 Å, and another search could end elsewhere."]}, "run_times": ["structure search with the learned potential PET-MAD and D3 (266 atoms): 1,035 s on 16 vCPUs (AMD EPYC).", "r²SCAN+rVV10 potentials and edges of a bulk crystal in our DFT code, 2 runs (10 to 22 atoms): 6 to 7 s each on 16 vCPUs (AMD EPYC).", "HSE06 band edges of a bulk crystal in our DFT code (10 atoms): 19 s on 16 vCPUs (AMD EPYC).", "HSE06 band edges of a bulk crystal in our DFT code (22 atoms): 16 s on 60 vCPUs (Intel Xeon).", "r²SCAN+rVV10 relaxation of a slab in our DFT code, 3 runs (90 to 266 atoms): 100 to 2,087 s each on 16 vCPUs (AMD EPYC).", "r²SCAN+rVV10 single point of a slab in our DFT code (266 atoms): 515 s on 60 vCPUs (AMD EPYC).", "r²SCAN+rVV10 single point of a slab in our DFT code, 2 runs (90 to 176 atoms): 119 to 160 s each on 16 vCPUs (AMD EPYC, Intel Xeon)."]}